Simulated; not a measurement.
{"material": "amorphous Al₃₂Mg₂₉Si₂₃Sc₁₆ oxide", "family": "silicate, aluminate and oxynitride glasses", "design": {"Al": 32, "Mg": 29, "Sr": 0, "La": 0, "Y": 0, "Sc": 16, "Ta": 0, "Ti": 0, "nitrogen": 0}, "nominal_atomic_percent": {"Al": 12.96, "Mg": 11.74, "Si": 9.31, "Sc": 6.48, "O": 59.51}, "method": "One small cell of this glass, which a learned potential quenched from the melt. r²SCAN in the DFT code relaxed the atoms without spin, in a cell whose volume the potential had set, and HSE06 was run on the result. A gap lies between a cell's highest filled and lowest empty levels at Γ, so tail and defect states count. The formation energy is from the elements' crystals and O₂ and N₂ molecules, with no correction. The quench is many orders of magnitude faster than any real melt's, and the glass has no hydrogen or pores, so a deposited film may be denser or lighter. This composition may crystallise or unmix when it is really melted.", "check_against_measurements": "None of these values has been checked against measurements.", "atoms_in_the_cell": {"Al": 10, "Mg": 10, "O": 47, "Sc": 4, "Si": 8}, "shows_crystalline_order": false, "formation_energy_ev_per_atom": -3.085, "r2scan_gap_ev": 4.48, "hse06_gap_ev": 5.581, "relaxation": {"converged": true, "steps": 6, "energy_change_ev": -0.075, "largest_force_left_ev_per_angstrom": 0.032}, "structure_from_the_learned_potential": {"cubic_cell_side_angstrom": 9.881, "positions_angstrom": {"Al": [[3.811, 0.38, 4.918], [1.858, 5.772, 0.827], [0.594, 4.255, 5.964], [7.281, 8.129, 5.047], [2.228, 4.528, 3.465], [9.359, 7.472, 0.528], [4.793, 5.278, 1.759], [3.393, 5.496, 6.498], [4.625, 8.202, 6.719], [7.216, 1.785, 7.311]], "Mg": [[4.976, 2.684, 2.752], [8.784, 0.444, 2.223], [1.75, 2.258, 1.296], [4.034, 1.104, 8.16], [8.674, 4.51, 7.916], [5.998, 2.392, 0.199], [7.308, 5.096, 0.503], [0.643, 1.294, 7.448], [4.706, 8.05, 3.403], [2.118, 8.266, 8.522]], "O": [[3.108, 8.854, 4.113], [2.186, 4.852, 5.245], [6.035, 6.45, 1.022], [0.393, 0.635, 3.71], [5.533, 8.177, 5.212], [1.414, 5.832, 2.576], [2.276, 0.271, 1.721], [5.775, 1.925, 8.236], [5.041, 5.583, 5.918], [7.804, 2.076, 3.97], [1.086, 7.037, 9.73], [7.48, 9.373, 3.77], [9.156, 4.41, 4.504], [7.32, 6.487, 4.377], [0.106, 7.663, 4.42], [3.588, 9.345, 9.395], [0.522, 2.434, 5.649], [5.869, 3.904, 1.373], [7.052, 0.617, 6.04], [2.321, 1.963, 8.598], [9.858, 5.736, 6.723], [1.771, 4.082, 0.234], [0.952, 9.216, 7.32], [5.803, 7.932, 8.065], [3.666, 4.098, 2.64], [7.405, 5.852, 8.409], [0.009, 1.647, 0.815], [4.362, 1.605, 1.056], [0.602, 3.615, 7.755], [8.248, 8.146, 9.25], [1.267, 3.063, 3.12], [4.043, 9.862, 6.606], [3.219, 7.173, 7.135], [7.427, 1.219, 0.896], [6.425, 4.102, 4.266], [2.756, 1.689, 4.648], [3.556, 6.189, 0.742], [8.078, 3.458, 9.534], [7.763, 3.29, 6.435], [3.154, 4.403, 7.811], [9.642, 8.552, 1.856], [8.015, 7.889, 6.638], [8.837, 5.986, 1.351], [4.723, 8.882, 1.686], [4.932, 6.146, 3.367], [8.657, 1.348, 8.275], [5.29, 1.12, 4.077]], "Sc": [[0.198, 7.652, 6.366], [4.888, 7.589, 0.086], [1.308, 8.843, 3.133], [9.263, 6.164, 3.284]], "Si": [[2.019, 3.572, 8.569], [7.852, 3.489, 4.81], [3.722, 0.114, 1.056], [1.207, 1.899, 4.277], [6.856, 0.828, 4.471], [7.394, 7.423, 8.11], [5.9, 5.638, 4.561], [8.575, 1.92, 9.838]]}}, "structure_relaxed_by_dft": {"cubic_cell_side_angstrom": 9.881, "positions_angstrom": {"Al": [[3.814, 0.376, 4.909], [1.871, 5.773, 0.82], [0.597, 4.257, 5.979], [7.277, 8.13, 5.04], [2.229, 4.533, 3.468], [9.367, 7.475, 0.523], [4.797, 5.273, 1.762], [3.401, 5.512, 6.512], [4.64, 8.226, 6.724], [7.203, 1.782, 7.326]], "Mg": [[4.944, 2.665, 2.746], [8.789, 0.409, 2.204], [1.743, 2.24, 1.272], [4.025, 1.108, 8.161], [8.664, 4.514, 7.919], [5.982, 2.376, 0.215], [7.311, 5.071, 0.504], [0.627, 1.282, 7.467], [4.698, 8.047, 3.405], [2.124, 8.29, 8.537]], "O": [[3.107, 8.854, 4.114], [2.187, 4.865, 5.244], [6.054, 6.452, 1.045], [0.398, 0.64, 3.699], [5.533, 8.197, 5.208], [1.422, 5.842, 2.572], [2.262, 0.241, 1.708], [5.758, 1.936, 8.245], [5.051, 5.578, 5.916], [7.805, 2.081, 3.973], [1.098, 7.046, 9.739], [7.491, 9.385, 3.774], [9.152, 4.431, 4.504], [7.314, 6.496, 4.352], [0.117, 7.662, 4.44], [3.602, 9.358, 9.386], [0.552, 2.433, 5.642], [5.88, 3.901, 1.391], [7.029, 0.621, 6.043], [2.319, 1.972, 8.609], [9.874, 5.738, 6.753], [1.768, 4.077, 0.237], [0.955, 9.212, 7.326], [5.815, 7.957, 8.08], [3.656, 4.097, 2.63], [7.395, 5.855, 8.415], [0.014, 1.611, 0.785], [4.331, 1.607, 1.057], [0.581, 3.589, 7.764], [8.282, 8.151, 9.226], [1.258, 3.069, 3.11], [4.04, 9.877, 6.597], [3.241, 7.189, 7.142], [7.428, 1.205, 0.888], [6.435, 4.117, 4.256], [2.776, 1.695, 4.608], [3.572, 6.186, 0.749], [8.074, 3.442, 9.534], [7.771, 3.279, 6.431], [3.113, 4.431, 7.826], [9.625, 8.497, 1.9], [8.006, 7.884, 6.628], [8.842, 5.981, 1.338], [4.715, 8.881, 1.684], [4.915, 6.141, 3.369], [8.647, 1.329, 8.277], [5.302, 1.1, 4.051]], "Sc": [[0.181, 7.658, 6.388], [4.921, 7.583, 0.103], [1.314, 8.85, 3.155], [9.269, 6.2, 3.246]], "Si": [[1.994, 3.569, 8.573], [7.854, 3.498, 4.812], [3.713, 0.109, 1.048], [1.22, 1.91, 4.262], [6.862, 0.833, 4.474], [7.394, 7.429, 8.105], [5.895, 5.641, 4.551], [8.571, 1.908, 9.837]]}}, "run_times": ["a learned potential's quench at 7 K/ps in LAMMPS, 4 melts to a run, 4 runs (400 to 403 atoms): 5,198 to 5,277 s each on 4 vCPUs (AMD EPYC).", "a learned potential's quench of 6 small cells in LAMMPS (79 atoms): 226 s on 4 vCPUs (AMD EPYC).", "r²SCAN relaxation, 6 runs (79 to 84 atoms): 14 to 38 s each on 16 vCPUs (AMD EPYC).", "r²SCAN single point, 6 runs (79 to 84 atoms): 8 to 24 s each on 16 vCPUs (AMD EPYC, Intel Xeon).", "HSE06 single point, 6 runs (79 to 84 atoms): 30 to 86 s each on 16 vCPUs (AMD EPYC, Intel Xeon)."]}